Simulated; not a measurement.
{"formula": "Ba20Ga5Ir7O44", "space_group": "Pm", "property": "band gap", "method": {"name": "HSE06, without phonons or spin–orbit coupling", "program": "dft", "known_error": "In our tests HSE06 gave no result for about one crystal in 500."}, "notes": ["The remaining notes are on the crystal's structure and ground state.", "The ground state's band edges weren't searched for again with spin–orbit coupling, so its gap with that may be too wide. The ground state's two gaps alone don't show whether spin–orbit coupling has inverted the bands.", "The magnetic orders were compared without spin–orbit coupling, which is strong on Ir, and can change which is lowest.", "r²SCAN can choose the wrong magnetic order, or give one to a crystal that really has none."], "caution": "The crystal's structure or ground state is in some doubt; see the notes after the results.", "values": {"band_gap_eV": null}, "structure": {"cell": {"a": 11.176, "b": 5.791, "c": 18.864, "beta": 90.23}, "sites": [["Ba", "1a", 0, 0, 0], ["Ba", "1a", 0.0658, 0, 0.7327], ["Ba", "1a", 0.1462, 0, 0.1969], ["Ba", "1a", 0.2253, 0, 0.5317], ["Ba", "1a", 0.3546, 0, 0.0321], ["Ba", "1a", 0.4335, 0, 0.6958], ["Ba", "1a", 0.5103, 0, 0.2467], ["Ba", "1a", 0.585, 0, 0.5011], ["Ba", "1a", 0.671, 0, 0.9223], ["Ba", "1a", 0.9073, 0, 0.4177], ["Ba", "1b", 0.0091, 0.5, 0.599], ["Ba", "1b", 0.0824, 0.5, 0.3414], ["Ba", "1b", 0.174, 0.5, 0.9221], ["Ba", "1b", 0.4088, 0.5, 0.4214], ["Ba", "1b", 0.4944, 0.5, 0.8427], ["Ba", "1b", 0.5707, 0.5, 0.096], ["Ba", "1b", 0.6497, 0.5, 0.6424], ["Ba", "1b", 0.7262, 0.5, 0.3088], ["Ba", "1b", 0.8575, 0.5, 0.8065], ["Ba", "1b", 0.9355, 0.5, 0.1442], ["Ga", "1a", 0.2761, 0, 0.3595], ["Ga", "1a", 0.3031, 0, 0.8587], ["Ga", "1a", 0.8439, 0, 0.5989], ["Ga", "1b", 0.7751, 0.5, 0.4818], ["Ga", "1b", 0.8066, 0.5, 0.9804], ["Ir", "1a", 0.7475, 0, 0.7362], ["Ir", "1a", 0.7485, 0, 0.1083], ["Ir", "1a", 0.827, 0, 0.2328], ["Ir", "1b", 0.2486, 0.5, 0.7306], ["Ir", "1b", 0.2546, 0.5, 0.1074], ["Ir", "1b", 0.3304, 0.5, 0.6071], ["Ir", "1b", 0.3334, 0.5, 0.2317], ["O", "1a", 0.006, 0, 0.5792], ["O", "1a", 0.129, 0, 0.3994], ["O", "1a", 0.1826, 0, 0.9216], ["O", "1a", 0.4052, 0, 0.4168], ["O", "1a", 0.4518, 0, 0.8982], ["O", "1a", 0.5882, 0, 0.0676], ["O", "1a", 0.6584, 0, 0.6466], ["O", "1a", 0.7277, 0, 0.3195], ["O", "1a", 0.8523, 0, 0.818], ["O", "1a", 0.9254, 0, 0.1407], ["O", "1b", 0.0823, 0.5, 0.7619], ["O", "1b", 0.1562, 0.5, 0.1995], ["O", "1b", 0.2302, 0.5, 0.5206], ["O", "1b", 0.3541, 0.5, 0.0204], ["O", "1b", 0.4273, 0.5, 0.701], ["O", "1b", 0.4944, 0.5, 0.2708], ["O", "1b", 0.6288, 0.5, 0.4392], ["O", "1b", 0.6784, 0.5, 0.9221], ["O", "1b", 0.9007, 0.5, 0.4213], ["O", "1b", 0.9525, 0.5, 0.9391], ["O", "2c", 0.1507, 0.2667, 0.07], ["O", "2c", 0.2158, 0.2684, 0.6532], ["O", "2c", 0.2836, 0.2601, 0.303], ["O", "2c", 0.2921, 0.2629, 0.8041], ["O", "2c", 0.3708, 0.2688, 0.1544], ["O", "2c", 0.4336, 0.2666, 0.5701], ["O", "2c", 0.6489, 0.2361, 0.773], ["O", "2c", 0.7109, 0.2307, 0.1856], ["O", "2c", 0.7856, 0.2437, 0.5393], ["O", "2c", 0.7984, 0.2397, 0.0366], ["O", "2c", 0.8529, 0.2251, 0.6865], ["O", "2c", 0.9306, 0.2334, 0.2705]], "relaxed_in": "r²SCAN", "starting_structure": "a guess, made by putting other elements into another crystal's structure, and relaxing or resizing it with learned potentials"}, "ground_state": {"method": "r²SCAN", "program": "dft", "energy_above_hull_meV_per_atom": 0, "band_gap_eV": 0.23, "band_gap_with_spin_orbit_eV": 0.17, "magnetic_order": "antiferromagnetic"}, "notes_on_the_results": {"notes": ["HSE06 gave no result. By the plan of the DFT code, the quick way to the hybrid's levels needs more memory than this cell's run had here, and no run with more gave a result. Another build or program may need far less.", "The remaining notes are on the crystal's structure and ground state.", "Without a U, the gap in r²SCAN of a compound with moments on an open d shell can be several times too narrow."]}, "run_times": {"this_property": ["The DFT code, check of an input that wasn't run, unfinished: 48 s on 32 vCPUs (Intel Xeon)."]}}